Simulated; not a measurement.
{"material": "Fm-3m Mg₂Sn(110) on P-43m Cu₃TaTe₄(110)", "family": "junctions of semiconductors and insulators", "design": {"substrate": "Cu3TaTe4", "film": "Mg2Sn", "fit": 1}, "method": "One abrupt interface between two stoichiometric slabs in vacuum, at 0 K, with the film strained to the substrate. Indices are on the axes of each space group's standard setting. Each crystal was relaxed beforehand in r²SCAN+rVV10 in VASP. The learned potential PET-MAD ranked its faces and endings, and with D3 chose the arrangement, and but for magnetic metals and some other magnets set the film's thinning and inner displacements and each slab's far face, which DFT holds as they are. r²SCAN+rVV10 in our DFT code (PAW, 480 eV, dipole correction) relaxed up to 6 Å on each side of the interface, and the same atoms of each slab alone, for up to three pairs of endings. The values are those of the pair with the highest work of separation less the cost of its two cuts, which is the potential's less what the bare slabs gain in DFT. Band edges are those of the unstrained bulk crystals in HSE06, plus any spin–orbit shift from r²SCAN in VASP, lined up by the atoms' potentials in each slab's middle, and followed to the interface along any field there.", "check_against_measurements": {"summary": "The valence offsets were compared with published measurements on 103 pairs, whatever face was measured, and the conduction offsets on 40, many of them derived from measured gaps. They were 0.91 and 0.93 eV off (root mean square). Half of the valence offsets were within 0.38 eV, but 19 missed by over 1 eV, and the worst by 3.9 eV. Sorted afterwards, those with a face that is said to be made neutral by a partly filled plane, or with a warning of a field, did no better than predicting no change, and those with a gap of over 6 eV were about 1.2 eV off. The work and the dipole are unchecked. About a fifth of the library was added after this comparison: most of its magnets, ordered alloys and semimetals, every crystal of over 24 atoms, and those with Pr, Nd or a noble gas.", "properties": {"valence offset": {"bar": "missed, with a mean error in a change of 0.92 eV, against a bar of 0.35 and 1.76 for predicting no change", "least_change_taken_as_resolved": "0.95 eV"}, "conduction offset": {"bar": "missed, with a mean error in a change of 0.70 eV, against a bar of 0.35 and 1.42 for predicting no change", "least_change_taken_as_resolved": "0.95 eV"}}}, "known_limit": "Our DFT code often warns that a k-mesh, which is shifted off Γ, lacks the crystal's symmetry. For 107 bulk crystals with that warning, the HSE06 gaps were within 0.1 eV of VASP's. Its effect on the slabs is untested.", "warnings": ["Nothing tests how far the two crystals would react in time, or whether this interface could be grown. Other faces, endings or oxygen contents can give very different values."], "caution": "Some of these results are doubtful; see the notes after them.", "substrate": {"formula": "Cu3TaTe4", "space_group": "P-43m", "lattice_lengths_A": [5.907, 5.907, 5.907], "face": "(110)", "cells_in_the_ending": 1, "outer_planes_before_relaxing": "CuTe, CuTaTe₂ at 2.2 Å (the cut goes through a plane of Cu₂Te₂, and leaves it partly filled, with CuTe)", "on_the_relaxed_bare_face": "each element's outermost atom lies at a depth of 0.0 Å for Te, 0.5 Å for Cu and 2.2 Å for Ta", "hse06_gap_eV": 1.63, "r2scan_rvv10_gap_without_spin_orbit_coupling_eV": 1.26, "spin_orbit_coupling_included": true, "bare_ionisation_energy_eV": 4.85, "bare_electron_affinity_eV": 3.21}, "film": {"formula": "Mg2Sn", "space_group": "Fm-3m", "lattice_lengths_A": [6.737, 6.737, 6.737], "face": "(110)", "cells_in_the_ending": 1, "outer_planes_before_relaxing": "Mg₂Sn, Mg₂Sn at 2.4 Å", "on_the_relaxed_bare_face": "each element's outermost atom lies at a depth of 0.0 Å for Sn and 0.3 Å for Mg", "note": "The lattice lengths are the unstrained crystal's, and the bare levels the strained film's.", "hse06_gap_eV": 0.04, "r2scan_rvv10_gap_without_spin_orbit_coupling_eV": 0.2, "spin_orbit_coupling_included": true, "bare_ionisation_energy_eV": 3.92, "bare_electron_affinity_eV": 3.88}, "fit": "3 cells of Mg₂Sn(110) on 2 of Cu₃TaTe₄(110), with [1-1-2] along [1-10], in 98.7 Å² and 186 atoms; the film is strained by +1.2% and +1.2% in the plane and −0.4% along its normal", "values": {"valence_offset_eV": 1.15, "conduction_offset_eV": -0.44, "work_of_separation_J_per_m2": 0.73, "shortest_distance_across_A": 2.5, "interface_dipole_eV": 0.23, "alignment": "straddling (type I), with the lower conduction edge in Mg₂Sn and the higher valence edge in Mg₂Sn"}, "standard_errors": {}, "definitions": {"valence_offset_eV": "The film's valence edge less the substrate's.", "conduction_offset_eV": "The film's conduction edge less the substrate's.", "work_of_separation_J_per_m2": "The energy to part the interface into two relaxed slabs, with the film still strained.", "shortest_distance_across_A": "The shortest distance between an atom of the substrate and one of the film.", "interface_dipole_eV": "How far joining raises the film's levels against the substrate's, from where a common vacuum level puts them."}, "search": ["the learned potential PET-MAD, with D3's dispersion, relaxed 32 placings, and has a work of separation of 0.79 J/m² for this one", "Cu₃TaTe₄ ends, before relaxing and in one cell of its face, in CuTe, CuTaTe₂ at 2.2 Å (the cut goes through a plane of Cu₂Te₂, and leaves it partly filled, with CuTe)", "Mg₂Sn ends, before relaxing and in one cell of its face, in Mg₂Sn, Mg₂Sn at 2.4 Å"], "other_endings": [], "bonding": "shortest distance across 2.50 Å (Sn–Cu, the film's atom first); contacts within 1.17 times their covalent radii and 0.7 Å of both atoms' shortest: Sn–Cu 2.0 per nm² at 2.50–2.54 Å, Mg–Cu 2.0 per nm² at 2.80–2.84 Å, Mg–Te 3.0 per nm² at 2.81–3.09 Å", "structure": {"cell_A": [[0.0, 8.354, 0.0], [-11.815, 0.0, 0.0], [0.0, 0.0, 64.0]], "symbols": "Te Cu Cu Ta Te Te Te Cu Cu Te Cu Ta Te Te Te Cu Cu Te Cu Ta Te Te Te Cu Cu Te Cu Ta Te Te Te Cu Cu Te Cu Ta Te Te Te Cu Cu Te Cu Ta Te Te Cu Te Te Cu Cu Ta Te Te Te Cu Cu Te Cu Ta Te Te Te Cu Cu Te Cu Ta Te Te Te Cu Cu Te Cu Ta Te Te Te Cu Cu Te Cu Ta Te Te Te Cu Cu Te Cu Ta Te Te Cu Te Mg Mg Sn Mg Mg Sn Mg Mg Sn Mg Mg Sn Mg Mg Sn Mg Mg Sn Mg Mg Sn Mg Mg Sn Mg Mg Sn Mg Mg Sn Mg Mg Sn Mg Mg Sn Mg Mg Sn Mg Mg Sn Mg Mg Sn Mg Mg Sn Mg Mg Sn Mg Mg Sn Mg Mg Sn Mg Mg Sn Mg Mg Sn Mg Mg Sn Mg Mg Sn Mg Mg Sn Mg Mg Sn Mg Mg Sn Mg Mg Sn Mg Mg Sn Mg Mg Sn Mg Mg Sn", "substrate_atoms": 96, "positions_from_the_learned_potential_A": [[-1.4, 0.06, 7.78], [-2.77, 2.04, 8.31], [-5.9, 8.35, 9.97], [-2.95, 8.34, 9.97], [-4.53, 2.21, 10.05], [-4.45, 6.2, 9.91], [-1.43, 4.18, 12.0], [-2.99, 6.25, 12.05], [-2.93, 2.08, 12.09], [-1.42, 8.33, 12.14], [-5.91, 4.18, 14.16], [-2.95, 4.18, 14.16], [-4.48, 6.34, 14.16], [-4.48, 2.01, 14.16], [-1.42, 0.0, 16.17], [-2.95, 2.09, 16.25], [-2.95, 6.27, 16.25], [-1.42, 4.18, 16.32], [-5.91, 0.0, 18.34], [-2.95, 0.0, 18.34], [-4.48, 2.16, 18.34], [-4.48, 6.19, 18.34], [-1.42, 4.18, 20.35], [-2.95, 6.27, 20.42], [-2.95, 2.09, 20.42], [-1.42, 0.0, 20.5], [-5.91, 4.18, 22.51], [-2.95, 4.18, 22.51], [-4.48, 6.34, 22.51], [-4.48, 2.01, 22.51], [-1.42, 0.0, 24.53], [-2.95, 2.09, 24.6], [-2.95, 6.27, 24.6], [-1.42, 4.18, 24.68], [-5.91, 0.0, 26.69], [-2.95, 0.0, 26.69], [-4.48, 2.16, 26.69], [-4.48, 6.19, 26.69], [-1.31, 3.98, 28.61], [-2.74, 6.15, 28.63], [-3.02, 2.01, 28.77], [-1.4, 8.35, 28.85], [-5.79, 4.48, 30.67], [-2.94, 4.02, 30.7], [-4.03, 6.42, 30.86], [-4.73, 2.12, 30.74], [-2.61, 5.72, 32.9], [-1.51, 3.33, 32.84], [-7.31, 0.06, 7.78], [-8.68, 2.04, 8.31], [-11.8, 8.35, 9.97], [-8.86, 8.34, 9.97], [-10.43, 2.21, 10.05], [-10.35, 6.2, 9.91], [-7.33, 4.18, 12.0], [-8.9, 6.25, 12.05], [-8.84, 2.08, 12.09], [-7.33, 8.33, 12.14], [0.0, 4.18, 14.16], [-8.86, 4.18, 14.16], [-10.39, 6.34, 14.16], [-10.39, 2.01, 14.16], [-7.33, 0.0, 16.17], [-8.86, 2.09, 16.25], [-8.86, 6.27, 16.25], [-7.33, 4.18, 16.32], [0.0, 0.0, 18.34], [-8.86, 0.0, 18.34], [-10.39, 2.16, 18.34], [-10.39, 6.19, 18.34], [-7.33, 4.18, 20.35], [-8.86, 6.27, 20.42], [-8.86, 2.09, 20.42], [-7.33, 0.0, 20.5], [0.0, 4.18, 22.51], [-8.86, 4.18, 22.51], [-10.39, 6.34, 22.51], [-10.39, 2.01, 22.51], [-7.33, 0.0, 24.53], [-8.86, 2.09, 24.6], [-8.86, 6.27, 24.6], [-7.33, 4.18, 24.68], [0.0, 0.0, 26.69], [-8.86, 0.0, 26.69], [-10.39, 2.16, 26.69], [-10.39, 6.19, 26.69], [-7.41, 4.3, 28.66], [-8.98, 6.33, 28.81], [-8.84, 2.13, 28.85], [-7.35, 8.35, 28.87], [-11.68, 3.89, 30.79], [-8.75, 4.44, 30.93], [-10.67, 6.3, 30.79], [-9.89, 2.05, 31.28], [-9.55, 6.03, 33.06], [-7.0, 5.7, 32.65], [-7.36, 0.25, 55.94], [-9.14, 6.09, 55.93], [-10.22, 0.39, 56.22], [-11.18, 7.38, 53.77], [-9.26, 1.75, 53.78], [-10.22, 4.56, 53.76], [-7.27, 0.38, 51.37], [-9.23, 5.96, 51.37], [-10.22, 0.38, 51.37], [-11.21, 7.34, 49.0], [-9.23, 1.78, 49.0], [-10.22, 4.56, 49.0], [-7.27, 0.38, 46.63], [-9.23, 5.96, 46.62], [-10.22, 0.38, 46.62], [-11.21, 7.34, 44.25], [-9.23, 1.78, 44.25], [-10.22, 4.56, 44.25], [-7.27, 0.38, 41.88], [-9.23, 5.96, 41.88], [-10.22, 0.38, 41.88], [-11.21, 7.34, 39.51], [-9.23, 1.78, 39.51], [-10.22, 4.56, 39.51], [-7.24, 0.43, 37.04], [-9.19, 6.04, 37.21], [-10.2, 0.43, 37.05], [-11.24, 7.35, 34.71], [-9.19, 1.83, 34.38], [-10.22, 4.57, 35.0], [-11.3, 3.03, 55.94], [-1.26, 0.52, 55.93], [-2.34, 3.17, 56.22], [-3.3, 1.81, 53.77], [-1.38, 4.53, 53.78], [-2.34, 7.35, 53.76], [-11.21, 3.17, 51.37], [-1.36, 0.39, 51.37], [-2.34, 3.17, 51.37], [-3.33, 1.77, 49.0], [-1.36, 4.57, 49.0], [-2.34, 7.35, 49.0], [-11.21, 3.17, 46.63], [-1.36, 0.39, 46.62], [-2.34, 3.17, 46.62], [-3.33, 1.77, 44.25], [-1.36, 4.57, 44.25], [-2.34, 7.35, 44.25], [-11.21, 3.17, 41.88], [-1.36, 0.39, 41.88], [-2.34, 3.17, 41.88], [-3.33, 1.77, 39.51], [-1.36, 4.57, 39.51], [-2.34, 7.35, 39.51], [-11.24, 3.11, 37.2], [-1.35, 0.38, 37.1], [-2.38, 3.14, 37.17], [-3.38, 1.82, 34.61], [-1.24, 4.84, 35.2], [-2.37, 7.44, 34.76], [-3.42, 5.82, 55.94], [-5.2, 3.31, 55.93], [-6.28, 5.96, 56.22], [-7.24, 4.59, 53.77], [-5.32, 7.31, 53.78], [-6.28, 1.78, 53.76], [-3.33, 5.95, 51.37], [-5.3, 3.18, 51.37], [-6.28, 5.95, 51.37], [-7.27, 4.56, 49.0], [-5.3, 7.35, 49.0], [-6.28, 1.78, 49.0], [-3.33, 5.95, 46.63], [-5.3, 3.18, 46.62], [-6.28, 5.95, 46.62], [-7.27, 4.56, 44.25], [-5.3, 7.35, 44.25], [-6.28, 1.78, 44.25], [-3.33, 5.95, 41.88], [-5.3, 3.18, 41.88], [-6.28, 5.95, 41.88], [-7.27, 4.56, 39.51], [-5.3, 7.35, 39.51], [-6.28, 1.78, 39.51], [-3.38, 5.99, 37.14], [-5.29, 3.07, 37.07], [-6.26, 5.94, 37.17], [-7.36, 4.31, 35.06], [-5.31, 7.38, 34.74], [-6.28, 1.7, 34.66]], "relaxed_positions_A": [[-1.4, 0.06, 7.78], [-2.77, 2.04, 8.31], [-5.9, 8.35, 9.97], [-2.95, 8.34, 9.97], [-4.53, 2.21, 10.05], [-4.45, 6.2, 9.91], [-1.43, 4.18, 12.0], [-2.99, 6.25, 12.05], [-2.93, 2.08, 12.09], [-1.42, 8.33, 12.14], [-5.91, 4.18, 14.16], [-2.95, 4.18, 14.16], [-4.48, 6.34, 14.16], [-4.48, 2.01, 14.16], [-1.42, 0.0, 16.17], [-2.95, 2.09, 16.25], [-2.95, 6.27, 16.25], [-1.42, 4.18, 16.32], [-5.91, 0.0, 18.34], [-2.95, 0.0, 18.34], [-4.48, 2.16, 18.34], [-4.48, 6.19, 18.34], [-1.42, 4.18, 20.35], [-2.95, 6.27, 20.42], [-2.95, 2.09, 20.42], [-1.42, 0.0, 20.5], [-5.91, 4.18, 22.51], [-2.95, 4.18, 22.51], [-4.48, 6.34, 22.51], [-4.48, 2.01, 22.51], [-1.42, 0.0, 24.53], [-2.95, 2.09, 24.6], [-2.95, 6.27, 24.6], [-1.42, 4.18, 24.68], [-5.91, 0.0, 26.69], [-2.95, 0.0, 26.69], [-4.48, 2.16, 26.69], [-4.48, 6.19, 26.69], [-1.33, 4.0, 28.59], [-2.76, 6.17, 28.66], [-3.02, 2.02, 28.77], [-1.4, 8.35, 28.84], [-5.78, 4.43, 30.69], [-2.93, 4.01, 30.7], [-4.05, 6.4, 30.89], [-4.7, 2.09, 30.78], [-2.63, 5.72, 32.91], [-1.51, 3.39, 32.83], [-7.31, 0.06, 7.78], [-8.68, 2.04, 8.31], [-11.8, 8.35, 9.97], [-8.86, 8.34, 9.97], [-10.43, 2.21, 10.05], [-10.35, 6.2, 9.91], [-7.33, 4.18, 12.0], [-8.9, 6.25, 12.05], [-8.84, 2.08, 12.09], [-7.33, 8.33, 12.14], [0.0, 4.18, 14.16], [-8.86, 4.18, 14.16], [-10.39, 6.34, 14.16], [-10.39, 2.01, 14.16], [-7.33, 0.0, 16.17], [-8.86, 2.09, 16.25], [-8.86, 6.27, 16.25], [-7.33, 4.18, 16.32], [0.0, 0.0, 18.34], [-8.86, 0.0, 18.34], [-10.39, 2.16, 18.34], [-10.39, 6.19, 18.34], [-7.33, 4.18, 20.35], [-8.86, 6.27, 20.42], [-8.86, 2.09, 20.42], [-7.33, 0.0, 20.5], [0.0, 4.18, 22.51], [-8.86, 4.18, 22.51], [-10.39, 6.34, 22.51], [-10.39, 2.01, 22.51], [-7.33, 0.0, 24.53], [-8.86, 2.09, 24.6], [-8.86, 6.27, 24.6], [-7.33, 4.18, 24.68], [0.0, 0.0, 26.69], [-8.86, 0.0, 26.69], [-10.39, 2.16, 26.69], [-10.39, 6.19, 26.69], [-7.36, 4.3, 28.62], [-8.95, 6.33, 28.8], [-8.82, 2.15, 28.82], [-7.34, 8.37, 28.86], [-11.7, 3.96, 30.79], [-8.74, 4.47, 30.87], [-10.66, 6.33, 30.77], [-9.92, 2.11, 31.19], [-9.59, 5.87, 33.05], [-7.03, 5.6, 32.66], [-7.39, 0.26, 56.0], [-9.16, 6.1, 55.99], [-10.25, 0.39, 56.28], [-11.21, 7.39, 53.83], [-9.29, 1.75, 53.84], [-10.25, 4.57, 53.82], [-7.3, 0.39, 51.43], [-9.26, 5.97, 51.43], [-10.25, 0.39, 51.43], [-11.24, 7.35, 49.06], [-9.26, 1.79, 49.06], [-10.25, 4.57, 49.06], [-7.3, 0.39, 46.69], [-9.26, 5.97, 46.68], [-10.25, 0.39, 46.68], [-11.24, 7.35, 44.31], [-9.26, 1.79, 44.31], [-10.25, 4.57, 44.31], [-7.3, 0.39, 41.94], [-9.26, 5.97, 41.94], [-10.25, 0.39, 41.94], [-11.24, 7.35, 39.57], [-9.26, 1.79, 39.57], [-10.25, 4.57, 39.57], [-7.25, 0.43, 37.11], [-9.22, 6.02, 37.26], [-10.22, 0.44, 37.06], [-11.26, 7.29, 34.79], [-9.18, 1.84, 34.56], [-10.27, 4.54, 35.05], [-11.33, 3.04, 56.0], [-1.29, 0.53, 55.99], [-2.37, 3.18, 56.28], [-3.33, 1.82, 53.83], [-1.41, 4.54, 53.84], [-2.37, 7.36, 53.82], [-11.24, 3.17, 51.43], [-1.39, 0.4, 51.43], [-2.37, 3.18, 51.43], [-3.36, 1.78, 49.06], [-1.39, 4.57, 49.06], [-2.37, 7.35, 49.06], [-11.24, 3.17, 46.69], [-1.39, 0.4, 46.68], [-2.37, 3.18, 46.68], [-3.36, 1.78, 44.31], [-1.39, 4.57, 44.31], [-2.37, 7.35, 44.31], [-11.24, 3.17, 41.94], [-1.39, 0.4, 41.94], [-2.37, 3.18, 41.94], [-3.36, 1.78, 39.57], [-1.39, 4.57, 39.57], [-2.37, 7.35, 39.57], [-11.29, 3.12, 37.3], [-1.38, 0.36, 37.15], [-2.42, 3.13, 37.19], [-3.42, 1.82, 34.68], [-1.28, 4.85, 35.25], [-2.39, 7.46, 34.74], [-3.45, 5.83, 56.0], [-5.23, 3.31, 55.99], [-6.31, 5.96, 56.28], [-7.27, 4.6, 53.83], [-5.35, 7.32, 53.84], [-6.31, 1.79, 53.82], [-3.36, 5.96, 51.43], [-5.32, 3.18, 51.43], [-6.31, 5.96, 51.43], [-7.3, 4.56, 49.06], [-5.32, 7.36, 49.06], [-6.31, 1.78, 49.06], [-3.36, 5.96, 46.69], [-5.32, 3.18, 46.68], [-6.31, 5.96, 46.68], [-7.3, 4.56, 44.31], [-5.32, 7.36, 44.31], [-6.31, 1.78, 44.31], [-3.36, 5.96, 41.94], [-5.32, 3.18, 41.94], [-6.31, 5.96, 41.94], [-7.3, 4.56, 39.57], [-5.32, 7.36, 39.57], [-6.31, 1.78, 39.57], [-3.4, 5.99, 37.2], [-5.33, 3.09, 37.16], [-6.28, 5.95, 37.2], [-7.4, 4.32, 35.13], [-5.32, 7.41, 34.85], [-6.3, 1.72, 34.7]], "largest_force_eV_per_A": 0.016}, "notes_on_the_results": {"warnings": ["Cu₃TaTe₄'s bare levels, and so the dipole, are those of its partly filled plane, and may be far from a real surface's. So may the line-up, where the crystals hardly bond.", "r²SCAN all but closes Mg₂Sn's gap, so its edges are less sure.", "The joined cell has rearranged, moving an atom of Te in Cu₃TaTe₄ by 1.5 Å, and another search could end elsewhere."]}, "run_times": ["structure search with the learned potential PET-MAD and D3 (186 atoms): 193 s on 16 vCPUs (Intel Xeon).", "r²SCAN+rVV10 potentials and edges of a bulk crystal in our DFT code, 2 runs (3 to 8 atoms): 4 to 8 s each on 16 vCPUs (AMD EPYC).", "HSE06 band edges of a bulk crystal in our DFT code, 2 runs (3 to 8 atoms): 6 to 18 s each on 16 vCPUs (AMD EPYC).", "r²SCAN+rVV10 relaxation of a slab in our DFT code, 3 runs (90 to 186 atoms): 90 to 1,229 s each on 16 vCPUs (Intel Xeon).", "r²SCAN+rVV10 single point of a slab in our DFT code, 3 runs (90 to 186 atoms): 79 to 624 s each on 16 vCPUs (Intel Xeon)."]}